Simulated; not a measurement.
{"formula": "YCu6O8Br", "space_group": "Fm-3m", "property": "Bader charges", "method": {"name": "r²SCAN, with Bader's analysis of the density", "program": "our DFT code", "known_error": "In our tests on over 100 crystals, our DFT code's and VASP's mean charges of an element differed by 0.01 e in the median, and by about 0.3 e at most, in perchlorates, where our DFT code's match a calculation with all the electrons."}, "notes": ["A Bader charge is not an oxidation state: in a salt it's usually smaller, and in an alloy it also counts how the atoms share the space.", "Our own script averages the atoms' charges, and gives any maximum of the density on a bond between two like atoms of a non-metal or metalloid to those atoms.", "Electrons between the atoms, as in an electride, count as an atom's unless the density has a maximum there.", "The remaining notes are on the crystal's structure and ground state.", "Without a U, r²SCAN can turn an insulating oxide or halide with moments into a metal.", "r²SCAN can give a metal moments that are too large, or that the real one lacks, and can choose the wrong order."], "caution": "The crystal's structure or ground state is in some doubt; see the notes after the results.", "values": {"mean_charges_e": {"Y": 2.27, "Cu": 1.2, "Br": -0.7, "O": -1.1}, "mean_basin_volumes_Å3": {"Y": 11.2, "Cu": 10.4, "Br": 31.3, "O": 11.2}}, "structure": {"cell": {"a": 9.197}, "sites": [["Y", "4a", 0, 0, 0], ["Cu", "24d", 0, 0.25, 0.25], ["Br", "4b", 0.5, 0.5, 0.5], ["O", "32f", 0.1446, 0.1446, 0.1446]], "relaxed_in": "r²SCAN", "starting_structure": "a guess, made by putting other elements into another crystal's structure, and relaxing or resizing it with learned potentials"}, "ground_state": {"method": "r²SCAN", "program": "our DFT code", "energy_above_hull_meV_per_atom": 0, "magnetic_order": "ferrimagnetic"}, "notes_on_the_results": {"notes": ["The remaining notes are on the crystal's structure and ground state.", "In its magnetic order, a distortion strains the crystal by up to 0.3% and shifts atoms by up to 0.03 Å, which is averaged out in the structure that is given."]}, "run_times": {"this_property": ["Our DFT code, r²SCAN single point with Bader charges (16 atoms, 8×8×8 k-mesh, spin-polarised): 95 s on 16 vCPUs (Intel Xeon)."]}}